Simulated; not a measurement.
{"formula": "Sc3Sn4", "space_group": "Cmcm", "property": "plasma frequency and Fermi velocity", "method": {"name": "r²SCAN", "program": "The DFT code and BoltzTraP2 26.3.1", "known_error": "In our tests on 28 metals, its plasma frequencies missed the measured ones by 13% in the median and were mostly too high, most of all in the magnets Fe and FeSn, at 1.7 and 2.6 times the measured."}, "notes": ["BoltzTraP2 interpolated the bands from 303 irreducible k-points. The sums over the Fermi surface are at 300 K, without spin–orbit coupling. The plasma frequency is Drude's, unscreened. All electrons are taken to have one mean free path λ, which isn't calculated. Correlations that make electrons heavier are left out."], "structure": {"cell": {"a": 4.156, "b": 10.904, "c": 14.966}, "sites": [["Sc", "4c", 0, 0.0859, 0.25], ["Sc", "8f", 0, 0.3449, 0.0976], ["Sn", "4a", 0, 0, 0], ["Sn", "4c", 0, 0.8206, 0.25], ["Sn", "8f", 0, 0.362, 0.6089]], "relaxed_in": "r²SCAN", "starting_structure": "a guess, made by putting other elements into a structure that a learned potential had relaxed, and scaling its cell"}, "values": {"plasma_frequency_eV": 2.78, "rms_fermi_velocity_1e5_m_per_s": 4.23, "resistivity_times_mean_free_path_1e-16_ohm_m2": 28.4, "lowest_plasma_frequency_eV": 2.55, "highest_plasma_frequency_eV": 3.01, "resistivity_times_mean_free_path_along_best_axis_1e-16_ohm_m2": 24.7, "resistivity_times_mean_free_path_along_worst_axis_1e-16_ohm_m2": 32.7}, "ground_state": {"method": "r²SCAN", "program": "dft", "energy_above_hull_meV_per_atom": 73, "magnetic_order": "none"}, "notes_on_the_results": {"notes": ["The plasma frequency is 3.01 eV along a, 2.77 along c and 2.55 along b, with a root mean square of 2.78. On their own k-mesh, these sums have 0.40 states per eV and atom at the Fermi level.", "The resistivity times λ is 24.7 × 10⁻¹⁶ Ω m² along a, 29.0 along c and 32.7 along b, with a harmonic mean of 28.4."]}, "run_times": {"this_property": ["r²SCAN single point with band energies, 5 runs (14 atoms, 180 k-points): from 19 s (bands at 134 k-points) to 43 s (bands at 320 k-points) on 16 vCPUs (AMD EPYC), summing to 2.4 min.", "BoltzTraP2, band interpolation and Boltzmann transport, 3 runs (14 atoms, 9 bands): from 3 s (60 irreducible k-points) to 3 s (303 irreducible k-points) on 4 vCPUs (Intel Xeon), summing to 9 s.", "Together these used 40 vCPU-minutes."]}}